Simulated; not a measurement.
{"formula": "VSe3", "space_group": "P2_1/m", "property": "orbital make-up of the electronic states", "method": {"name": "r²SCAN+rVV10, with Löwdin's projections of the states", "program": "our DFT code", "known_error": "In our tests on 61 crystals, our DFT code and VASP agreed within 0.05 eV on a centre and 1 point on a share nine times in ten, but another choice of orbitals often changes a share by 10 to 60% of itself, and typically moves a centre by 0.1 eV, or by 0.3 for an early metal's d and 0.7 for a metal's p."}, "notes": ["Our DFT code projects the states on free atoms' orbitals, made orthogonal by Löwdin's method, and our own script averages over energy, so counts and shares are approximate.", "A shell's centre is the mean energy of the middle 80% of its filled states, over all its element's atoms, and its marks are the means around their 10% and 90% points. Its count includes its share of the bonds, so a formally empty shell has one too.", "Energies are from the Fermi level, and states are counted down to −17 eV. A shell may have gaps between its marks, so its centre is a mean and needn't be a level. Weight in a distant band can pull a mark far out, and the centre too.", "Densities of states are of both spins, and are converged to about 5%, except beside narrow peaks and in dips. Those at the Fermi level are averaged over about 0.1 eV, so beside a steep edge they take in its tail.", "The rest of the states lies in shells that aren't named, such as most elements' outer s, or in no orbital, as between the atoms. Most metals' empty p shells aren't projected on, so their neighbours' counts and shares take in part of that weight.", "These states are calculated without spin–orbit coupling, which would split Se 4p.", "The remaining notes are on the crystal's structure and ground state.", "A non-collinear magnetic order, of which none was calculated, may be lower.", "Without a U, r²SCAN+rVV10 can turn an insulating sulfide or selenide with moments into a metal, as r²SCAN did GaV₄S₈ in our tests, though most such metals had no gap in HSE06 either.", "r²SCAN+rVV10 can give a metal moments that are too large, or that the real one lacks, and can choose the wrong order."], "caution": "The crystal's structure or ground state is in some doubt; see the notes after the results.", "values": {"filled_shells": {"V 3d": {"electrons_per_atom": 3.8, "centre_eV": -2.02, "lower_mark_eV": -5.6, "upper_mark_eV": -0.4}, "Se 4p": {"electrons_per_atom": 4.3, "centre_eV": -3.49, "lower_mark_eV": -6.2, "upper_mark_eV": -1.3}}, "states_at_the_fermi_level_per_eV_per_atom": 0.21, "mean_states_per_eV_per_atom_in_ranges_from_the_fermi_level": {"−1.5 to 0 eV": 0.59, "−0.3 to 0 eV": 0.32, "0 to 0.3 eV": 0.33, "0 to 1.5 eV": 0.41}, "shares_at_the_fermi_level_percent": {"V 3d": 57, "Se 4p": 40, "the rest": 3}, "states_at_the_fermi_level_per_eV_per_atom_of_its_element": {"V 3d": 0.47, "Se 4p": 0.11}}, "structure": {"cell": {"a": 10.049, "b": 3.452, "c": 10.523, "beta": 107.21}, "sites": [["V", "2e", 0.0192, 0.25, 0.3222], ["V", "2e", 0.3596, 0.25, 0.7689], ["Se", "2e", 0.1209, 0.25, 0.5908], ["Se", "2e", 0.4434, 0.25, 0.1359], ["Se", "2e", 0.5494, 0.25, 0.3656], ["Se", "2e", 0.7718, 0.25, 0.1417], ["Se", "2e", 0.7829, 0.25, 0.6432], ["Se", "2e", 0.9445, 0.25, 0.8483]], "relaxed_in": "r²SCAN+rVV10", "starting_structure": "a guess, made by putting other elements into another crystal's structure, and relaxing or resizing it with learned potentials"}, "ground_state": {"method": "r²SCAN+rVV10", "program": "our DFT code", "energy_above_hull_meV_per_atom": 48, "magnetic_order": "antiferromagnetic"}, "notes_on_the_results": {"notes": ["Within 1.5 eV of the Fermi level the density of states, per eV and atom and averaged over about 0.1 eV, is highest (1.11) at the lower end of that range. Within 1.5 eV of the Fermi level it is lowest (0.054) at +0.50 eV.", "The remaining notes are on the crystal's structure and ground state.", "In its magnetic order, a distortion shifts atoms by up to 0.01 Å, which is averaged out in the structure that is given."]}, "run_times": {"this_property": ["Our DFT code, r²SCAN+rVV10 single point with density of states (32 atoms, 96 k-points, 490-point k-mesh for the density of states, spin-polarised): 7.5 min on 16 vCPUs (AMD EPYC)."]}}